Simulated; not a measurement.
{"material": "P6₃mc GaN(10-10) on Pnma Sr₂Si(100)", "family": "junctions of semiconductors and insulators", "design": {"substrate": "Sr2Si", "film": "GaN", "fit": 1}, "method": "One abrupt interface between two stoichiometric slabs in vacuum, at 0 K, with the film strained to the substrate. Indices are on the axes of each space group's standard setting. Each crystal was relaxed beforehand in r²SCAN+rVV10 in VASP. The learned potential PET-MAD ranked its faces and endings, and with D3 chose the arrangement, and but for magnetic metals and some other magnets set the film's thinning and inner displacements and each slab's far face, which DFT holds as they are. r²SCAN+rVV10 in our DFT code (PAW, 480 eV, dipole correction) relaxed up to 6 Å on each side of the interface, and the same atoms of each slab alone, for up to three pairs of endings. The values are those of the pair with the highest work of separation less the cost of its two cuts, which is the potential's less what the bare slabs gain in DFT. Band edges are those of the unstrained bulk crystals in HSE06, plus any spin–orbit shift from r²SCAN in VASP, lined up by the atoms' potentials in each slab's middle, and followed to the interface along any field there.", "check_against_measurements": {"summary": "The valence offsets were compared with published measurements on 103 pairs, whatever face was measured, and the conduction offsets on 40, many of them derived from measured gaps. They were 0.91 and 0.93 eV off (root mean square). Half of the valence offsets were within 0.38 eV, but 19 missed by over 1 eV, and the worst by 3.9 eV. Sorted afterwards, those with a face that is said to be made neutral by a partly filled plane, or with a warning of a field, did no better than predicting no change, and those with a gap of over 6 eV were about 1.2 eV off. The work and the dipole are unchecked. About a fifth of the library was added after this comparison: most of its magnets, ordered alloys and semimetals, every crystal of over 24 atoms, and those with Pr, Nd or a noble gas.", "properties": {"valence offset": {"bar": "missed, with a mean error in a change of 0.92 eV, against a bar of 0.35 and 1.76 for predicting no change", "least_change_taken_as_resolved": "0.95 eV"}, "conduction offset": {"bar": "missed, with a mean error in a change of 0.70 eV, against a bar of 0.35 and 1.42 for predicting no change", "least_change_taken_as_resolved": "0.95 eV"}}}, "warnings": ["Nothing tests how far the two crystals would react in time, or whether this interface could be grown. Other faces, endings or oxygen contents can give very different values."], "substrate": {"formula": "Sr2Si", "space_group": "Pnma", "lattice_lengths_A": [8.091, 5.12, 9.56], "face": "(100)", "cells_in_the_ending": 1, "outer_planes_before_relaxing": "Sr, Sr at 1.1 Å, Si₂ at 1.9 Å, Sr at 2.7 Å", "on_the_relaxed_bare_face": "each element's outermost atom lies at a depth of 0.0 Å for Sr and 1.2 Å for Si", "hse06_gap_eV": 0.79, "r2scan_rvv10_gap_without_spin_orbit_coupling_eV": 0.59, "spin_orbit_coupling_included": true, "bare_ionisation_energy_eV": 2.44, "bare_electron_affinity_eV": 1.65}, "film": {"formula": "GaN", "space_group": "P6_3mc", "lattice_lengths_A": [3.182, 3.182, 5.183], "face": "(10-10)", "cells_in_the_ending": 1, "outer_planes_before_relaxing": "GaN, GaN at 0.9 Å, GaN at 2.8 Å", "on_the_relaxed_bare_face": "each element's outermost atom lies at a depth of 0.0 Å for N and 0.2 Å for Ga", "note": "The lattice lengths are the unstrained crystal's, and the bare levels the strained film's.", "hse06_gap_eV": 3.2, "r2scan_rvv10_gap_without_spin_orbit_coupling_eV": 2.32, "spin_orbit_coupling_included": true, "bare_ionisation_energy_eV": 6.53, "bare_electron_affinity_eV": 3.33}, "fit": "3 cells of GaN(10-10) on 1 of Sr₂Si(100), with [0001] along [010], in 49.0 Å² and 120 atoms; the film is strained by +0.1% and −1.2% in the plane and +0.3% along its normal", "values": {"valence_offset_eV": -2.37, "conduction_offset_eV": 0.04, "work_of_separation_J_per_m2": 1.58, "shortest_distance_across_A": 2.48, "interface_dipole_eV": 1.72, "alignment": "between types I and II, as the two conduction edges are nearly level"}, "standard_errors": {}, "definitions": {"valence_offset_eV": "The film's valence edge less the substrate's.", "conduction_offset_eV": "The film's conduction edge less the substrate's.", "work_of_separation_J_per_m2": "The energy to part the interface into two relaxed slabs, with the film still strained.", "shortest_distance_across_A": "The shortest distance between an atom of the substrate and one of the film.", "interface_dipole_eV": "How far joining raises the film's levels against the substrate's, from where a common vacuum level puts them."}, "search": ["the learned potential PET-MAD, with D3's dispersion, relaxed 32 placings, and has a work of separation of 1.69 J/m² for this one", "Sr₂Si ends, before relaxing and in one cell of its face, in Sr, Sr at 1.1 Å, Si₂ at 1.9 Å, Sr at 2.7 Å", "GaN ends, before relaxing and in one cell of its face, in GaN, GaN at 0.9 Å, GaN at 2.8 Å"], "other_endings": [], "bonding": "shortest distance across 2.48 Å (N–Sr, the film's atom first); contacts within 1.17 times their covalent radii and 0.7 Å of both atoms' shortest: N–Sr 8.2 per nm² at 2.48–2.88 Å, Ga–Si 2.0 per nm² at 2.66 Å, Ga–Sr 4.1 per nm² at 2.97–3.10 Å", "structure": {"cell_A": [[5.12, 0.0, 0.0], [0.0, 9.56, 0.0], [0.0, 0.0, 56.0]], "symbols": "Sr Sr Si Si Sr Sr Sr Sr Si Si Sr Sr Sr Sr Si Si Sr Sr Sr Sr Si Si Sr Sr Sr Sr Si Si Sr Sr Sr Sr Si Si Sr Sr Ga N Ga N Ga N Ga N Ga N Ga N Ga N Ga N Ga N Ga N Ga N Ga N Ga N Ga N Ga N Ga N Ga N Ga N Ga N Ga N Ga N Ga N Ga N Ga N Ga N Ga N Ga N Ga N Ga N Ga N Ga N Ga N Ga N Ga N Ga N Ga N Ga N Ga N Ga N Ga N Ga N Ga N", "substrate_atoms": 36, "positions_from_the_learned_potential_A": [[1.28, 7.68, 6.66], [1.28, 3.75, 7.15], [3.84, 5.83, 7.92], [1.28, 0.95, 8.34], [3.84, 8.96, 9.0], [3.85, 3.1, 9.98], [1.29, 6.44, 10.33], [1.28, 0.73, 11.5], [3.84, 8.58, 12.2], [1.28, 3.8, 12.26], [3.84, 5.52, 13.03], [3.84, 1.68, 14.1], [1.28, 7.88, 14.41], [1.28, 4.04, 15.48], [3.84, 5.76, 16.25], [1.28, 0.98, 16.31], [3.84, 8.82, 17.07], [3.84, 3.1, 18.15], [1.28, 6.46, 18.45], [1.28, 0.74, 19.53], [3.84, 8.58, 20.29], [1.28, 3.8, 20.35], [3.84, 5.52, 21.12], [3.84, 1.68, 22.19], [1.28, 7.88, 22.5], [1.28, 4.04, 23.57], [3.84, 5.76, 24.34], [1.28, 0.98, 24.4], [3.83, 8.8, 25.09], [3.85, 3.09, 26.27], [1.25, 6.43, 26.77], [1.27, 0.52, 27.66], [3.84, 8.47, 28.11], [1.22, 3.69, 28.88], [3.76, 5.68, 29.74], [3.75, 1.95, 29.91], [3.44, 2.16, 49.08], [1.65, 2.16, 49.34], [1.06, 0.56, 48.52], [4.24, 0.56, 48.45], [3.58, 0.56, 46.55], [1.65, 0.56, 46.6], [1.05, 8.53, 45.69], [4.23, 8.53, 45.68], [3.6, 2.16, 43.84], [1.66, 2.16, 43.84], [1.04, 0.56, 42.92], [4.22, 0.57, 42.92], [3.6, 0.56, 41.08], [1.66, 0.57, 41.07], [1.04, 8.53, 40.15], [4.22, 8.53, 40.15], [3.6, 2.16, 38.31], [1.66, 2.16, 38.31], [1.04, 0.56, 37.39], [4.22, 0.57, 37.39], [3.61, 0.56, 35.56], [1.66, 0.58, 35.52], [1.02, 8.53, 34.69], [4.21, 8.53, 34.6], [3.6, 2.22, 32.86], [1.66, 2.21, 32.72], [0.9, 0.58, 32.15], [4.19, 0.61, 31.94], [3.44, 5.34, 49.08], [1.65, 5.34, 49.34], [1.06, 3.75, 48.52], [4.24, 3.75, 48.45], [3.58, 3.75, 46.55], [1.65, 3.75, 46.6], [1.05, 2.16, 45.69], [4.23, 2.16, 45.68], [3.6, 5.34, 43.84], [1.66, 5.35, 43.84], [1.04, 3.75, 42.92], [4.22, 3.75, 42.92], [3.6, 3.75, 41.08], [1.66, 3.75, 41.07], [1.04, 2.16, 40.15], [4.22, 2.16, 40.15], [3.6, 5.34, 38.31], [1.66, 5.35, 38.31], [1.04, 3.75, 37.39], [4.22, 3.75, 37.39], [3.61, 3.76, 35.58], [1.67, 3.75, 35.54], [1.03, 2.19, 34.63], [4.22, 2.17, 34.67], [3.6, 5.28, 32.82], [1.65, 5.29, 32.71], [0.99, 3.75, 31.6], [4.17, 3.74, 31.82], [3.44, 8.53, 49.08], [1.65, 8.53, 49.34], [1.06, 6.94, 48.52], [4.24, 6.94, 48.45], [3.58, 6.94, 46.55], [1.65, 6.94, 46.6], [1.05, 5.34, 45.69], [4.23, 5.34, 45.68], [3.6, 8.53, 43.84], [1.66, 8.53, 43.84], [1.04, 6.94, 42.92], [4.22, 6.94, 42.92], [3.6, 6.94, 41.08], [1.66, 6.94, 41.07], [1.04, 5.34, 40.15], [4.22, 5.35, 40.15], [3.6, 8.53, 38.31], [1.66, 8.53, 38.31], [1.04, 6.94, 37.39], [4.22, 6.94, 37.39], [3.61, 6.94, 35.55], [1.66, 6.92, 35.52], [1.03, 5.31, 34.62], [4.21, 5.33, 34.64], [3.59, 8.52, 32.72], [1.66, 8.52, 32.76], [0.89, 6.92, 32.16], [4.19, 6.89, 31.89]], "relaxed_positions_A": [[1.28, 7.68, 6.66], [1.28, 3.75, 7.15], [3.84, 5.83, 7.92], [1.28, 0.95, 8.34], [3.84, 8.96, 9.0], [3.85, 3.1, 9.98], [1.29, 6.44, 10.33], [1.28, 0.73, 11.5], [3.84, 8.58, 12.2], [1.28, 3.8, 12.26], [3.84, 5.52, 13.03], [3.84, 1.68, 14.1], [1.28, 7.88, 14.41], [1.28, 4.04, 15.48], [3.84, 5.76, 16.25], [1.28, 0.98, 16.31], [3.84, 8.82, 17.07], [3.84, 3.1, 18.15], [1.28, 6.46, 18.45], [1.28, 0.74, 19.53], [3.84, 8.58, 20.29], [1.28, 3.8, 20.35], [3.84, 5.52, 21.12], [3.84, 1.68, 22.19], [1.28, 7.88, 22.5], [1.28, 4.04, 23.57], [3.84, 5.76, 24.34], [1.28, 0.98, 24.4], [3.82, 8.78, 25.08], [3.82, 3.09, 26.24], [1.25, 6.42, 26.79], [1.21, 0.51, 27.64], [3.73, 8.46, 28.12], [1.26, 3.66, 28.89], [3.8, 5.69, 29.72], [3.76, 1.88, 29.89], [3.49, 2.15, 49.06], [1.71, 2.15, 49.32], [1.11, 0.56, 48.5], [4.3, 0.56, 48.43], [3.64, 0.56, 46.53], [1.71, 0.56, 46.58], [1.11, 8.52, 45.67], [4.28, 8.52, 45.66], [3.66, 2.15, 43.82], [1.72, 2.15, 43.82], [1.1, 0.56, 42.9], [4.28, 0.56, 42.9], [3.66, 0.56, 41.06], [1.72, 0.56, 41.06], [1.1, 8.52, 40.13], [4.28, 8.52, 40.13], [3.66, 2.15, 38.29], [1.72, 2.15, 38.29], [1.1, 0.56, 37.37], [4.28, 0.56, 37.37], [3.66, 0.55, 35.52], [1.72, 0.57, 35.52], [1.08, 8.53, 34.65], [4.27, 8.52, 34.6], [3.68, 2.22, 32.84], [1.73, 2.2, 32.72], [1.0, 0.57, 32.06], [4.28, 0.61, 31.95], [3.49, 5.34, 49.06], [1.71, 5.34, 49.32], [1.11, 3.74, 48.5], [4.3, 3.74, 48.43], [3.64, 3.74, 46.53], [1.71, 3.74, 46.58], [1.11, 2.15, 45.67], [4.28, 2.15, 45.66], [3.66, 5.34, 43.82], [1.72, 5.34, 43.82], [1.1, 3.74, 42.9], [4.28, 3.74, 42.9], [3.66, 3.74, 41.06], [1.72, 3.75, 41.06], [1.1, 2.15, 40.13], [4.28, 2.15, 40.13], [3.66, 5.34, 38.29], [1.72, 5.34, 38.29], [1.1, 3.74, 37.37], [4.28, 3.74, 37.37], [3.66, 3.75, 35.55], [1.72, 3.75, 35.53], [1.1, 2.18, 34.59], [4.28, 2.17, 34.66], [3.67, 5.27, 32.79], [1.72, 5.29, 32.7], [1.05, 3.74, 31.54], [4.24, 3.74, 31.8], [3.49, 8.52, 49.06], [1.71, 8.52, 49.32], [1.11, 6.93, 48.5], [4.3, 6.93, 48.43], [3.64, 6.93, 46.53], [1.71, 6.93, 46.58], [1.11, 5.34, 45.67], [4.28, 5.34, 45.66], [3.66, 8.52, 43.82], [1.72, 8.53, 43.82], [1.1, 6.93, 42.9], [4.28, 6.93, 42.9], [3.66, 6.93, 41.06], [1.72, 6.93, 41.06], [1.1, 5.34, 40.13], [4.28, 5.34, 40.13], [3.66, 8.52, 38.29], [1.72, 8.53, 38.29], [1.1, 6.93, 37.37], [4.28, 6.93, 37.37], [3.66, 6.93, 35.52], [1.71, 6.91, 35.51], [1.09, 5.31, 34.59], [4.28, 5.33, 34.63], [3.67, 8.52, 32.69], [1.73, 8.52, 32.77], [0.98, 6.92, 32.1], [4.27, 6.88, 31.89]], "largest_force_eV_per_A": 0.072}, "run_times": ["structure search with the learned potential PET-MAD and D3 (120 atoms): 206 s on 16 vCPUs (AMD EPYC).", "r²SCAN+rVV10 potentials and edges of a bulk crystal in our DFT code, 2 runs (4 to 12 atoms): 6 s each on 16 vCPUs (AMD EPYC, Intel Xeon).", "HSE06 band edges of a bulk crystal in our DFT code, 2 runs (4 to 12 atoms): 9 to 10 s each on 16 vCPUs (AMD EPYC, Intel Xeon).", "r²SCAN+rVV10 relaxation of a slab in our DFT code, 3 runs (36 to 120 atoms): 52 to 618 s each on 16 vCPUs (Intel Xeon).", "r²SCAN+rVV10 single point of a slab in our DFT code, 3 runs (36 to 120 atoms): 25 to 128 s each on 16 vCPUs (Intel Xeon)."]}